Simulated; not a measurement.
{"material": "Fm-3m CaO(100) on C2/c Y₂MoO₆(110)", "family": "junctions of semiconductors and insulators", "design": {"substrate": "Y2MoO6", "film": "CaO", "fit": 1}, "method": "One abrupt interface between two stoichiometric slabs in vacuum, at 0 K, with the film strained to the substrate. Indices are on the axes of each space group's standard setting. Each crystal was relaxed beforehand in r²SCAN+rVV10 in VASP. The learned potential PET-MAD ranked its faces and endings, and with D3 chose the arrangement, and but for magnetic metals and some other magnets set the film's thinning and inner displacements and each slab's far face, which DFT holds as they are. r²SCAN+rVV10 in our DFT code (PAW, 480 eV, dipole correction) relaxed up to 6 Å on each side of the interface, and the same atoms of each slab alone, for up to three pairs of endings. The values are those of the pair with the highest work of separation less the cost of its two cuts, which is the potential's less what the bare slabs gain in DFT. Band edges are those of the unstrained bulk crystals in HSE06, plus any spin–orbit shift from r²SCAN in VASP, lined up by the atoms' potentials in each slab's middle, and followed to the interface along any field there.", "check_against_measurements": {"summary": "The valence offsets were compared with published measurements on 103 pairs, whatever face was measured, and the conduction offsets on 40, many of them derived from measured gaps. They were 0.91 and 0.93 eV off (root mean square). Half of the valence offsets were within 0.38 eV, but 19 missed by over 1 eV, and the worst by 3.9 eV. Sorted afterwards, those with a face that is said to be made neutral by a partly filled plane, or with a warning of a field, did no better than predicting no change, and those with a gap of over 6 eV were about 1.2 eV off. The work and the dipole are unchecked. About a fifth of the library was added after this comparison: most of its magnets, ordered alloys and semimetals, every crystal of over 24 atoms, and those with Pr, Nd or a noble gas.", "properties": {"valence offset": {"bar": "missed, with a mean error in a change of 0.92 eV, against a bar of 0.35 and 1.76 for predicting no change", "least_change_taken_as_resolved": "0.95 eV"}, "conduction offset": {"bar": "missed, with a mean error in a change of 0.70 eV, against a bar of 0.35 and 1.42 for predicting no change", "least_change_taken_as_resolved": "0.95 eV"}}}, "known_limit": "Our DFT code often warns that a k-mesh, which is shifted off Γ, lacks the crystal's symmetry. For 107 bulk crystals with that warning, the HSE06 gaps were within 0.1 eV of VASP's. Its effect on the slabs is untested.", "warnings": ["Only those faces of Y₂MoO₆ that have small cells were tried, so it may have one of lower energy.", "Nothing tests how far the two crystals would react in time, or whether this interface could be grown. Other faces, endings or oxygen contents can give very different values."], "caution": "Some of these results are doubtful; see the notes after them.", "substrate": {"formula": "Y2MoO6", "space_group": "C2/c", "lattice_lengths_A": [16.307, 10.98, 5.335], "face": "(110)", "cells_in_the_ending": 1, "outer_planes_before_relaxing": "O, MoO at 1.2 Å, O at 1.5 Å, YO at 2.1 Å (the cut goes through a plane of YO₂, and leaves it partly filled, with O)", "on_the_relaxed_bare_face": "each element's outermost atom lies at a depth of 0.0 Å for O, 1.4 Å for Mo and 2.4 Å for Y", "hse06_gap_eV": 3.33, "r2scan_rvv10_gap_without_spin_orbit_coupling_eV": 2.3, "spin_orbit_coupling_included": true, "bare_ionisation_energy_eV": 7.86, "bare_electron_affinity_eV": 4.53}, "film": {"formula": "CaO", "space_group": "Fm-3m", "lattice_lengths_A": [4.793, 4.793, 4.793], "face": "(100)", "cells_in_the_ending": 1, "outer_planes_before_relaxing": "CaO, CaO at 2.4 Å", "on_the_relaxed_bare_face": "each element's outermost atom lies at a depth of 0.0 Å for Ca and 0.0 Å for O", "note": "The lattice lengths are the unstrained crystal's, and the bare levels the strained film's.", "hse06_gap_eV": 5.31, "r2scan_rvv10_gap_without_spin_orbit_coupling_eV": 4.16, "spin_orbit_coupling_included": false, "bare_ionisation_energy_eV": 5.11, "bare_electron_affinity_eV": -0.2}, "fit": "9 cells of CaO(100) on 2 of Y₂MoO₆(110), with [011] along [1-12], in 101.3 Å² and 360 atoms; the film is strained by +1.2% and −3.2% in the plane and +0.7% along its normal", "values": {"valence_offset_eV": 2.01, "conduction_offset_eV": 3.99, "work_of_separation_J_per_m2": 0.25, "shortest_distance_across_A": 2.63, "interface_dipole_eV": -0.75, "alignment": "staggered (type II), with the lower conduction edge in Y₂MoO₆ and the higher valence edge in CaO"}, "standard_errors": {"work_of_separation_J_per_m2": 0.01, "valence_offset_eV": 0.05, "conduction_offset_eV": 0.05, "interface_dipole_eV": 0.39, "shortest_distance_across_A": 0.03}, "definitions": {"valence_offset_eV": "The film's valence edge less the substrate's.", "conduction_offset_eV": "The film's conduction edge less the substrate's.", "work_of_separation_J_per_m2": "The energy to part the interface into two relaxed slabs, with the film still strained.", "shortest_distance_across_A": "The shortest distance between an atom of the substrate and one of the film.", "interface_dipole_eV": "How far joining raises the film's levels against the substrate's, from where a common vacuum level puts them.", "standard_errors": "Rough allowances for tied endings, a field in a slab, charge in r²SCAN's bands or a semimetal's gap on the k-mesh. They aren't statistical, and leave out the method's own error."}, "search": ["the learned potential PET-MAD, with D3's dispersion, relaxed 32 placings of 2 pairs of endings, and has a work of separation of 0.53 J/m² for this one", "Y₂MoO₆ ends, before relaxing and in one cell of its face, in O, MoO at 1.2 Å, O at 1.5 Å, YO at 2.1 Å (the cut goes through a plane of YO₂, and leaves it partly filled, with O)", "CaO ends, before relaxing and in one cell of its face, in CaO, CaO at 2.4 Å"], "other_endings": ["in the same DFT with Y₂MoO₆ ending in O, O₂ at 1.3 Å, Mo at 1.5 Å, YO₂ at 2.7 Å (the cut goes through a plane of YO₂, and leaves it partly filled, with O), which ranks 0.01 J/m² behind: valence offset +2.11 eV, conduction offset +4.09 eV, dipole −1.53 eV and work of separation 0.24 J/m², with a bare ionisation energy of 8.75 eV for Y₂MoO₆ and Ca–O nearest across (its joined cell's furthest atom, of O, moved 0.74 Å)", "another pair of endings ties with the first, in this ranking or in the potential's alone, so its values could have come first"], "bonding": "shortest distance across 2.63 Å (Ca–O, the film's atom first); contacts within 1.17 times their covalent radii and 0.7 Å of both atoms' shortest: Ca–O 3.0 per nm² at 2.63–2.70 Å", "structure": {"cell_A": [[2.782, 9.493, 0.0], [-10.67, 0.0, 0.0], [0.0, 0.0, 61.44]], "symbols": "O Mo O O O Y O O Y O Mo O O O Y O O Y Y O O Y O O O Mo O Y O O Y O O O O Mo Mo O O O O Y O O Y O Mo O O O Y O O Y Y O O Y O O O Mo O Y O O Y O O O O Mo Mo O O O O Y O O Y O Mo O O O Y O O Y Y O O Y O O O Mo O Y O O Y O O O Mo O O Mo O O O Y O O Y O Mo O O O Y O O Y Y O O Y O O O Mo O Y O O Y O O O O Mo Mo O O O O Y O O Y O Mo O O O Y O O Y Y O O Y O O O Mo O Y O O Y O O O O Mo Mo O O O O Y O O Y O Mo O O O Y O O Y Y O O Y O O O Mo O Y O O Y O O O Mo O Ca O Ca O Ca O Ca O Ca O Ca O Ca O Ca O Ca O Ca O Ca O Ca O Ca O Ca O Ca O Ca O Ca O Ca O Ca O Ca O Ca O Ca O Ca O Ca O Ca O Ca O Ca O Ca O Ca O Ca O Ca O Ca O Ca O Ca O Ca O Ca O Ca O Ca O Ca O Ca O Ca O Ca O Ca O Ca O Ca O Ca O Ca O Ca O Ca O Ca O Ca O Ca O Ca O Ca O Ca O Ca O Ca O Ca O Ca O Ca O Ca O Ca O Ca O Ca O Ca O Ca O Ca O Ca O Ca O Ca O Ca O Ca O", "substrate_atoms": 216, "positions_from_the_learned_potential_A": [[-6.07, 0.04, 6.67], [-1.68, 0.22, 8.06], [-5.58, 8.56, 7.95], [-2.18, 1.96, 8.19], [-4.86, 2.31, 8.79], [-1.35, 3.81, 9.12], [-3.21, 9.16, 9.48], [-2.25, 5.72, 9.39], [-6.76, 7.72, 9.71], [-3.25, 0.47, 10.34], [-4.11, 2.05, 10.35], [-2.76, 3.23, 10.73], [-5.28, 3.98, 10.74], [-5.2, 7.28, 11.17], [-3.73, 5.59, 11.28], [-2.54, 7.54, 11.66], [-5.33, 1.56, 11.6], [-4.0, 9.14, 11.75], [-0.94, 3.43, 12.75], [-2.46, 1.56, 12.85], [-2.38, 5.01, 12.92], [-6.44, 6.96, 13.22], [-5.04, 5.25, 13.23], [-5.04, 8.71, 13.72], [-7.62, 9.39, 13.81], [-3.67, 1.02, 14.08], [-4.48, 2.62, 14.17], [-3.61, 4.89, 14.8], [-2.5, 6.86, 15.02], [-1.82, 3.26, 15.08], [-3.77, 8.6, 15.52], [-5.26, 6.72, 15.7], [-3.03, 0.78, 15.74], [-0.36, 1.17, 16.3], [-5.11, 4.16, 16.51], [-1.0, 2.81, 16.62], [-6.66, 6.61, 16.85], [-2.55, 5.26, 16.95], [-7.3, 8.25, 17.17], [-4.63, 8.65, 17.73], [-2.4, 2.7, 17.76], [-3.89, 0.82, 17.94], [-5.84, 6.16, 18.39], [-5.15, 2.56, 18.44], [-4.05, 4.54, 18.66], [-3.18, 6.81, 19.3], [-3.99, 8.41, 19.38], [-0.04, 0.03, 19.65], [-2.62, 0.72, 19.75], [-2.6, 4.18, 20.23], [-1.22, 2.46, 20.25], [-5.27, 4.42, 20.56], [-5.22, 7.86, 20.62], [-6.72, 6.01, 20.74], [-3.72, 0.27, 21.68], [-2.44, 7.91, 21.8], [-5.17, 1.87, 21.87], [-3.89, 3.83, 22.18], [-2.5, 2.1, 22.2], [-2.49, 5.56, 22.67], [-5.07, 6.25, 22.77], [-3.67, 7.37, 23.04], [-4.48, 8.97, 23.13], [-1.05, 1.75, 23.76], [-5.29, 3.72, 23.98], [-4.6, 0.12, 24.04], [-6.55, 5.46, 24.48], [-2.71, 3.58, 24.66], [-3.03, 7.13, 24.7], [-5.69, 7.52, 25.25], [-2.56, 1.02, 25.47], [-6.33, 9.16, 25.58], [-4.11, 3.47, 25.8], [-5.33, 2.12, 25.91], [-4.75, 5.11, 26.13], [-2.08, 5.51, 26.69], [-7.73, 9.05, 26.72], [-3.89, 7.18, 26.9], [-3.29, 3.02, 27.34], [-5.15, 8.91, 27.4], [-1.5, 1.39, 27.62], [-5.96, 3.66, 28.26], [-1.44, 5.27, 28.34], [-5.37, 6.38, 28.61], [-2.62, 7.07, 28.71], [-5.42, 1.04, 29.22], [-6.56, 8.82, 29.16], [-2.74, 1.28, 29.51], [-2.63, 4.72, 29.61], [-4.17, 2.87, 29.65], [-3.67, 6.64, 30.63], [-5.11, 4.74, 30.85], [-5.16, 8.23, 30.78], [-1.39, 0.7, 31.12], [-2.51, 8.49, 31.27], [-5.19, 2.32, 31.71], [-2.4, 3.04, 31.75], [-6.33, 4.22, 32.08], [-1.92, 5.78, 32.12], [-6.27, 8.05, 32.68], [-2.9, 0.54, 33.11], [-4.44, 6.62, 32.99], [-3.8, 2.45, 33.34], [-5.63, 3.98, 33.66], [-3.0, 4.32, 34.38], [-2.04, 7.14, 34.54], [-3.44, 6.06, 34.4], [-4.39, 6.32, 35.81], [-0.73, 0.04, 6.67], [-7.01, 0.22, 8.06], [-0.24, 8.56, 7.95], [-7.52, 1.96, 8.19], [0.48, 2.31, 8.79], [-6.69, 3.81, 9.12], [2.12, 9.16, 9.48], [-7.59, 5.72, 9.39], [-1.43, 7.72, 9.71], [-8.58, 0.47, 10.34], [-9.45, 2.05, 10.35], [-8.09, 3.23, 10.73], [0.05, 3.98, 10.74], [0.14, 7.28, 11.17], [1.61, 5.59, 11.28], [-7.88, 7.54, 11.66], [0.01, 1.56, 11.6], [1.33, 9.14, 11.75], [-6.27, 3.43, 12.75], [-7.79, 1.56, 12.85], [-7.72, 5.01, 12.92], [-1.1, 6.96, 13.22], [0.29, 5.25, 13.23], [0.3, 8.71, 13.72], [-2.28, 9.39, 13.81], [-9.0, 1.02, 14.08], [-9.82, 2.62, 14.17], [-8.94, 4.89, 14.8], [-7.84, 6.86, 15.02], [-7.15, 3.26, 15.08], [1.56, 8.6, 15.52], [0.08, 6.72, 15.7], [-8.36, 0.78, 15.74], [-5.69, 1.17, 16.3], [0.23, 4.16, 16.51], [-6.33, 2.81, 16.62], [-1.32, 6.61, 16.85], [-7.89, 5.26, 16.95], [-1.96, 8.25, 17.17], [0.7, 8.65, 17.73], [-7.73, 2.7, 17.76], [-9.22, 0.82, 17.94], [-0.51, 6.16, 18.39], [0.18, 2.56, 18.44], [1.28, 4.54, 18.66], [-8.51, 6.81, 19.3], [1.34, 8.41, 19.38], [-5.37, 0.03, 19.65], [-7.95, 0.72, 19.75], [-7.94, 4.18, 20.23], [-6.55, 2.46, 20.25], [0.07, 4.42, 20.56], [0.12, 7.86, 20.62], [-1.39, 6.01, 20.74], [-9.06, 0.27, 21.68], [-7.78, 7.91, 21.8], [0.16, 1.87, 21.87], [-9.22, 3.83, 22.18], [-7.84, 2.1, 22.2], [-7.82, 5.56, 22.67], [0.27, 6.25, 22.77], [1.67, 7.37, 23.04], [0.85, 8.97, 23.13], [-6.39, 1.75, 23.76], [0.05, 3.72, 23.98], [-9.93, 0.12, 24.04], [-1.22, 5.46, 24.48], [-8.04, 3.58, 24.66], [-8.36, 7.13, 24.7], [-0.36, 7.52, 25.25], [-7.89, 1.02, 25.47], [-1.0, 9.16, 25.58], [-9.44, 3.47, 25.8], [0.0, 2.12, 25.91], [0.59, 5.11, 26.13], [-7.41, 5.51, 26.69], [-2.4, 9.05, 26.72], [1.45, 7.18, 26.9], [-8.63, 3.02, 27.34], [0.18, 8.91, 27.4], [-6.83, 1.39, 27.62], [-0.62, 3.66, 28.26], [-6.77, 5.27, 28.34], [-0.04, 6.38, 28.61], [-7.95, 7.07, 28.71], [-0.08, 1.02, 29.22], [-1.23, 8.83, 29.15], [-8.08, 1.27, 29.51], [-7.97, 4.72, 29.6], [-9.51, 2.87, 29.62], [1.65, 6.64, 30.61], [0.2, 4.74, 30.82], [0.18, 8.24, 30.77], [-6.73, 0.7, 31.12], [-7.84, 8.48, 31.28], [0.13, 2.33, 31.66], [-7.7, 3.05, 31.72], [-1.02, 4.22, 32.05], [-7.23, 5.78, 32.12], [-0.93, 8.07, 32.66], [-8.26, 0.55, 33.06], [0.86, 6.6, 32.92], [-9.14, 2.46, 33.25], [-0.31, 3.97, 33.62], [-8.38, 4.32, 34.36], [-7.47, 7.16, 34.54], [-8.85, 6.06, 34.36], [0.82, 6.3, 35.74], [-0.35, 1.48, 54.77], [-8.93, 2.53, 54.73], [-8.93, 2.54, 52.38], [-0.35, 1.48, 52.37], [-0.35, 1.48, 49.98], [-8.93, 2.54, 49.98], [-8.93, 2.54, 47.57], [-0.35, 1.48, 47.57], [-0.35, 1.48, 45.15], [-8.93, 2.54, 45.15], [-8.93, 2.54, 42.74], [-0.35, 1.48, 42.74], [-0.35, 1.48, 40.32], [-8.92, 2.52, 40.38], [-8.93, 2.54, 37.99], [-0.35, 1.48, 37.99], [-3.6, 2.53, 54.77], [-1.51, 3.59, 54.73], [-1.51, 3.59, 52.38], [-3.6, 2.54, 52.37], [-3.6, 2.54, 49.98], [-1.51, 3.59, 49.98], [-1.51, 3.59, 47.57], [-3.6, 2.54, 47.57], [-3.6, 2.54, 45.15], [-1.51, 3.59, 45.15], [-1.51, 3.59, 42.74], [-3.6, 2.54, 42.74], [-3.61, 2.55, 40.3], [-1.52, 3.57, 40.37], [-1.51, 3.6, 37.92], [-3.61, 2.53, 37.93], [-6.85, 3.59, 54.77], [-4.76, 4.64, 54.73], [-4.76, 4.65, 52.38], [-6.85, 3.59, 52.37], [-6.85, 3.59, 49.98], [-4.76, 4.64, 49.98], [-4.76, 4.64, 47.57], [-6.85, 3.59, 47.57], [-6.85, 3.59, 45.15], [-4.76, 4.64, 45.15], [-4.76, 4.64, 42.74], [-6.85, 3.59, 42.74], [-6.84, 3.6, 40.32], [-4.75, 4.64, 40.37], [-4.77, 4.7, 37.85], [-6.83, 3.6, 38.02], [1.5, 7.81, 54.77], [-7.08, 8.86, 54.73], [-7.08, 8.86, 52.38], [1.5, 7.81, 52.37], [1.5, 7.81, 49.98], [-7.08, 8.86, 49.98], [-7.08, 8.86, 47.57], [1.5, 7.81, 47.57], [1.5, 7.81, 45.15], [-7.08, 8.86, 45.15], [-7.08, 8.86, 42.74], [1.5, 7.81, 42.74], [1.5, 7.81, 40.34], [-7.08, 8.88, 40.39], [-7.08, 8.85, 37.93], [1.51, 7.85, 38.1], [-1.74, 8.86, 54.77], [-2.44, 0.42, 54.73], [-2.44, 0.43, 52.38], [-1.74, 8.86, 52.37], [-1.74, 8.86, 49.98], [-2.44, 0.43, 49.98], [-2.44, 0.43, 47.57], [-1.74, 8.86, 47.57], [-1.74, 8.86, 45.15], [-2.44, 0.43, 45.15], [-2.44, 0.43, 42.74], [-1.74, 8.86, 42.74], [-1.74, 8.84, 40.3], [-2.45, 0.44, 40.36], [-2.43, 0.42, 37.94], [-1.75, 8.86, 37.99], [-7.77, 0.43, 54.77], [-5.69, 1.48, 54.73], [-5.69, 1.48, 52.38], [-7.77, 0.43, 52.37], [-7.77, 0.43, 49.98], [-5.69, 1.48, 49.98], [-5.69, 1.48, 47.57], [-7.77, 0.43, 47.57], [-7.77, 0.43, 45.15], [-5.69, 1.48, 45.15], [-5.69, 1.48, 42.74], [-7.77, 0.43, 42.74], [-7.77, 0.41, 40.32], [-5.68, 1.48, 40.36], [-5.69, 1.48, 37.95], [-7.77, 0.42, 37.99], [0.58, 4.64, 54.77], [-8.01, 5.7, 54.73], [-8.01, 5.7, 52.38], [0.58, 4.65, 52.37], [0.58, 4.64, 49.98], [-8.01, 5.7, 49.98], [-8.01, 5.7, 47.57], [0.58, 4.64, 47.57], [0.58, 4.64, 45.15], [-8.01, 5.7, 45.15], [-8.01, 5.7, 42.74], [0.58, 4.64, 42.74], [0.56, 4.65, 40.34], [-8.01, 5.69, 40.39], [-8.03, 5.72, 37.97], [0.59, 4.59, 38.1], [-2.67, 5.7, 54.77], [-0.58, 6.75, 54.73], [-0.58, 6.75, 52.38], [-2.67, 5.7, 52.37], [-2.67, 5.7, 49.98], [-0.58, 6.75, 49.98], [-0.58, 6.75, 47.57], [-2.67, 5.7, 47.57], [-2.67, 5.7, 45.15], [-0.58, 6.75, 45.15], [-0.58, 6.75, 42.74], [-2.67, 5.7, 42.74], [-2.66, 5.7, 40.31], [-0.58, 6.76, 40.39], [-0.55, 6.74, 37.81], [-2.62, 5.67, 38.05], [-5.92, 6.75, 54.77], [-3.83, 7.81, 54.73], [-3.83, 7.81, 52.38], [-5.92, 6.76, 52.37], [-5.92, 6.75, 49.98], [-3.83, 7.81, 49.98], [-3.83, 7.81, 47.57], [-5.92, 6.75, 47.57], [-5.92, 6.75, 45.15], [-3.83, 7.81, 45.15], [-3.83, 7.81, 42.74], [-5.92, 6.75, 42.74], [-5.92, 6.75, 40.35], [-3.83, 7.81, 40.37], [-3.84, 7.77, 37.86], [-5.97, 6.77, 38.12]], "relaxed_positions_A": [[-6.07, 0.04, 6.67], [-1.68, 0.22, 8.06], [-5.58, 8.56, 7.95], [-2.18, 1.96, 8.19], [-4.86, 2.31, 8.79], [-1.35, 3.81, 9.12], [-3.21, 9.16, 9.48], [-2.25, 5.72, 9.39], [-6.76, 7.72, 9.71], [-3.25, 0.47, 10.34], [-4.11, 2.05, 10.35], [-2.76, 3.23, 10.73], [-5.28, 3.98, 10.74], [-5.2, 7.28, 11.17], [-3.73, 5.59, 11.28], [-2.54, 7.54, 11.66], [-5.33, 1.56, 11.6], [-4.0, 9.14, 11.75], [-0.94, 3.43, 12.75], [-2.46, 1.56, 12.85], [-2.38, 5.01, 12.92], [-6.44, 6.96, 13.22], [-5.04, 5.25, 13.23], [-5.04, 8.71, 13.72], [-7.62, 9.39, 13.81], [-3.67, 1.02, 14.08], [-4.48, 2.62, 14.17], [-3.61, 4.89, 14.8], [-2.5, 6.86, 15.02], [-1.82, 3.26, 15.08], [-3.77, 8.6, 15.52], [-5.26, 6.72, 15.7], [-3.03, 0.78, 15.74], [-0.36, 1.17, 16.3], [-5.11, 4.16, 16.51], [-1.0, 2.81, 16.62], [-6.66, 6.61, 16.85], [-2.55, 5.26, 16.95], [-7.3, 8.25, 17.17], [-4.63, 8.65, 17.73], [-2.4, 2.7, 17.76], [-3.89, 0.82, 17.94], [-5.84, 6.16, 18.39], [-5.15, 2.56, 18.44], [-4.05, 4.54, 18.66], [-3.18, 6.81, 19.3], [-3.99, 8.41, 19.38], [-0.04, 0.03, 19.65], [-2.62, 0.72, 19.75], [-2.6, 4.18, 20.23], [-1.22, 2.46, 20.25], [-5.27, 4.42, 20.56], [-5.22, 7.86, 20.62], [-6.72, 6.01, 20.74], [-3.72, 0.27, 21.68], [-2.44, 7.91, 21.8], [-5.17, 1.87, 21.87], [-3.89, 3.83, 22.18], [-2.5, 2.1, 22.2], [-2.49, 5.56, 22.67], [-5.07, 6.25, 22.77], [-3.67, 7.37, 23.04], [-4.48, 8.97, 23.13], [-1.05, 1.75, 23.76], [-5.29, 3.72, 23.98], [-4.6, 0.12, 24.04], [-6.55, 5.46, 24.48], [-2.71, 3.58, 24.66], [-3.03, 7.13, 24.7], [-5.69, 7.52, 25.25], [-2.56, 1.02, 25.47], [-6.33, 9.16, 25.58], [-4.11, 3.47, 25.8], [-5.33, 2.12, 25.91], [-4.75, 5.11, 26.13], [-2.08, 5.51, 26.69], [-7.73, 9.05, 26.72], [-3.89, 7.18, 26.9], [-3.29, 3.02, 27.34], [-5.15, 8.91, 27.4], [-1.5, 1.39, 27.62], [-5.96, 3.66, 28.26], [-1.44, 5.27, 28.34], [-5.37, 6.38, 28.61], [-2.62, 7.07, 28.71], [-5.41, 1.05, 29.21], [-6.56, 8.82, 29.19], [-2.74, 1.28, 29.5], [-2.65, 4.72, 29.58], [-4.18, 2.86, 29.69], [-3.66, 6.63, 30.65], [-5.12, 4.72, 30.85], [-5.13, 8.23, 30.76], [-1.39, 0.7, 31.14], [-2.48, 8.5, 31.25], [-5.18, 2.31, 31.72], [-2.38, 3.05, 31.73], [-6.34, 4.22, 32.09], [-1.88, 5.8, 32.08], [-6.24, 8.05, 32.69], [-2.86, 0.56, 33.02], [-4.42, 6.62, 32.94], [-3.78, 2.45, 33.35], [-5.61, 3.99, 33.65], [-2.95, 4.33, 34.27], [-2.04, 7.2, 34.48], [-3.4, 6.08, 34.35], [-4.38, 6.33, 35.72], [-0.73, 0.04, 6.67], [-7.01, 0.22, 8.06], [-0.24, 8.56, 7.95], [-7.52, 1.96, 8.19], [0.48, 2.31, 8.79], [-6.69, 3.81, 9.12], [2.12, 9.16, 9.48], [-7.59, 5.72, 9.39], [-1.43, 7.72, 9.71], [-8.58, 0.47, 10.34], [-9.45, 2.05, 10.35], [-8.09, 3.23, 10.73], [0.05, 3.98, 10.74], [0.14, 7.28, 11.17], [1.61, 5.59, 11.28], [-7.88, 7.54, 11.66], [0.01, 1.56, 11.6], [1.33, 9.14, 11.75], [-6.27, 3.43, 12.75], [-7.79, 1.56, 12.85], [-7.72, 5.01, 12.92], [-1.1, 6.96, 13.22], [0.29, 5.25, 13.23], [0.3, 8.71, 13.72], [-2.28, 9.39, 13.81], [-9.0, 1.02, 14.08], [-9.82, 2.62, 14.17], [-8.94, 4.89, 14.8], [-7.84, 6.86, 15.02], [-7.15, 3.26, 15.08], [1.56, 8.6, 15.52], [0.08, 6.72, 15.7], [-8.36, 0.78, 15.74], [-5.69, 1.17, 16.3], [0.23, 4.16, 16.51], [-6.33, 2.81, 16.62], [-1.32, 6.61, 16.85], [-7.89, 5.26, 16.95], [-1.96, 8.25, 17.17], [0.7, 8.65, 17.73], [-7.73, 2.7, 17.76], [-9.22, 0.82, 17.94], [-0.51, 6.16, 18.39], [0.18, 2.56, 18.44], [1.28, 4.54, 18.66], [-8.51, 6.81, 19.3], [1.34, 8.41, 19.38], [-5.37, 0.03, 19.65], [-7.95, 0.72, 19.75], [-7.94, 4.18, 20.23], [-6.55, 2.46, 20.25], [0.07, 4.42, 20.56], [0.12, 7.86, 20.62], [-1.39, 6.01, 20.74], [-9.06, 0.27, 21.68], [-7.78, 7.91, 21.8], [0.16, 1.87, 21.87], [-9.22, 3.83, 22.18], [-7.84, 2.1, 22.2], [-7.82, 5.56, 22.67], [0.27, 6.25, 22.77], [1.67, 7.37, 23.04], [0.85, 8.97, 23.13], [-6.39, 1.75, 23.76], [0.05, 3.72, 23.98], [-9.93, 0.12, 24.04], [-1.22, 5.46, 24.48], [-8.04, 3.58, 24.66], [-8.36, 7.13, 24.7], [-0.36, 7.52, 25.25], [-7.89, 1.02, 25.47], [-1.0, 9.16, 25.58], [-9.44, 3.47, 25.8], [0.0, 2.12, 25.91], [0.59, 5.11, 26.13], [-7.41, 5.51, 26.69], [-2.4, 9.05, 26.72], [1.45, 7.18, 26.9], [-8.63, 3.02, 27.34], [0.18, 8.91, 27.4], [-6.83, 1.39, 27.62], [-0.62, 3.66, 28.26], [-6.77, 5.27, 28.34], [-0.04, 6.38, 28.61], [-7.95, 7.07, 28.71], [-0.08, 1.04, 29.21], [-1.23, 8.82, 29.19], [-8.07, 1.27, 29.5], [-7.98, 4.72, 29.58], [-9.51, 2.86, 29.68], [1.66, 6.63, 30.64], [0.22, 4.72, 30.82], [0.21, 8.24, 30.75], [-6.73, 0.7, 31.14], [-7.81, 8.49, 31.26], [0.15, 2.31, 31.7], [-7.71, 3.04, 31.73], [-1.01, 4.23, 32.06], [-7.23, 5.79, 32.1], [-0.9, 8.07, 32.67], [-8.21, 0.55, 33.02], [0.87, 6.61, 32.88], [-9.13, 2.45, 33.33], [-0.28, 4.0, 33.63], [-8.3, 4.32, 34.25], [-7.43, 7.21, 34.48], [-8.79, 6.06, 34.29], [0.9, 6.29, 35.66], [-0.36, 1.48, 54.69], [-8.94, 2.54, 54.66], [-8.94, 2.54, 52.31], [-0.36, 1.48, 52.3], [-0.36, 1.48, 49.91], [-8.94, 2.54, 49.91], [-8.94, 2.54, 47.5], [-0.36, 1.48, 47.5], [-0.36, 1.48, 45.08], [-8.94, 2.54, 45.08], [-8.94, 2.54, 42.67], [-0.36, 1.48, 42.67], [-0.36, 1.48, 40.27], [-8.93, 2.53, 40.26], [-8.93, 2.55, 37.93], [-0.35, 1.49, 37.87], [-3.6, 2.54, 54.69], [-1.52, 3.59, 54.66], [-1.52, 3.59, 52.31], [-3.61, 2.54, 52.3], [-3.6, 2.54, 49.91], [-1.52, 3.59, 49.91], [-1.52, 3.59, 47.5], [-3.6, 2.54, 47.5], [-3.6, 2.54, 45.08], [-1.52, 3.59, 45.08], [-1.52, 3.59, 42.67], [-3.6, 2.54, 42.67], [-3.61, 2.55, 40.26], [-1.52, 3.58, 40.25], [-1.51, 3.6, 37.88], [-3.61, 2.53, 37.83], [-6.85, 3.59, 54.69], [-4.76, 4.65, 54.66], [-4.77, 4.65, 52.31], [-6.85, 3.59, 52.3], [-6.85, 3.59, 49.91], [-4.76, 4.65, 49.91], [-4.76, 4.65, 47.5], [-6.85, 3.59, 47.5], [-6.85, 3.59, 45.08], [-4.76, 4.65, 45.08], [-4.76, 4.65, 42.67], [-6.85, 3.59, 42.67], [-6.85, 3.6, 40.27], [-4.76, 4.64, 40.25], [-4.78, 4.69, 37.83], [-6.85, 3.6, 37.91], [1.5, 7.81, 54.69], [-7.08, 8.87, 54.66], [-7.09, 8.87, 52.31], [1.5, 7.81, 52.3], [1.5, 7.81, 49.91], [-7.08, 8.87, 49.91], [-7.08, 8.87, 47.5], [1.5, 7.81, 47.5], [1.5, 7.81, 45.08], [-7.08, 8.87, 45.08], [-7.08, 8.87, 42.67], [1.5, 7.81, 42.67], [1.49, 7.81, 40.28], [-7.09, 8.89, 40.27], [-7.09, 8.85, 37.9], [1.5, 7.85, 37.99], [-1.75, 8.87, 54.69], [-2.44, 0.43, 54.66], [-2.45, 0.43, 52.31], [-1.75, 8.87, 52.3], [-1.75, 8.87, 49.91], [-2.44, 0.43, 49.91], [-2.44, 0.43, 47.5], [-1.75, 8.87, 47.5], [-1.75, 8.87, 45.08], [-2.44, 0.43, 45.08], [-2.44, 0.43, 42.67], [-1.75, 8.87, 42.67], [-1.75, 8.85, 40.25], [-2.45, 0.45, 40.25], [-2.44, 0.42, 37.9], [-1.75, 8.87, 37.9], [-7.78, 0.43, 54.69], [-5.69, 1.48, 54.66], [-5.69, 1.48, 52.31], [-7.78, 0.43, 52.3], [-7.78, 0.43, 49.91], [-5.69, 1.48, 49.91], [-5.69, 1.48, 47.5], [-7.78, 0.43, 47.5], [-7.78, 0.43, 45.08], [-5.69, 1.48, 45.08], [-5.69, 1.48, 42.67], [-7.78, 0.43, 42.67], [-7.78, 0.42, 40.27], [-5.69, 1.48, 40.25], [-5.7, 1.48, 37.91], [-7.78, 0.43, 37.89], [0.57, 4.65, 54.69], [-8.01, 5.7, 54.66], [-8.01, 5.7, 52.31], [0.57, 4.65, 52.3], [0.57, 4.65, 49.91], [-8.01, 5.7, 49.91], [-8.01, 5.7, 47.5], [0.57, 4.65, 47.5], [0.57, 4.65, 45.08], [-8.01, 5.7, 45.08], [-8.01, 5.7, 42.67], [0.57, 4.65, 42.67], [0.56, 4.66, 40.28], [-8.02, 5.7, 40.28], [-8.03, 5.72, 37.91], [0.58, 4.6, 37.98], [-2.68, 5.7, 54.69], [-0.59, 6.76, 54.66], [-0.59, 6.76, 52.31], [-2.68, 5.7, 52.3], [-2.68, 5.7, 49.91], [-0.59, 6.76, 49.91], [-0.59, 6.76, 47.5], [-2.68, 5.7, 47.5], [-2.68, 5.7, 45.08], [-0.59, 6.76, 45.08], [-0.59, 6.76, 42.67], [-2.68, 5.7, 42.67], [-2.67, 5.71, 40.25], [-0.59, 6.76, 40.26], [-0.56, 6.75, 37.8], [-2.63, 5.68, 37.93], [-5.92, 6.76, 54.69], [-3.84, 7.81, 54.66], [-3.84, 7.81, 52.31], [-5.93, 6.76, 52.3], [-5.92, 6.76, 49.91], [-3.84, 7.81, 49.91], [-3.84, 7.81, 47.5], [-5.92, 6.76, 47.5], [-5.92, 6.76, 45.08], [-3.84, 7.81, 45.08], [-3.84, 7.81, 42.67], [-5.92, 6.76, 42.67], [-5.92, 6.76, 40.29], [-3.83, 7.81, 40.25], [-3.85, 7.79, 37.84], [-5.98, 6.77, 38.02]], "largest_force_eV_per_A": 0.07}, "notes_on_the_results": {"warnings": ["Y₂MoO₆'s bare levels, and so the dipole, are those of its partly filled plane, and may be far from a real surface's. So may the line-up, where the crystals hardly bond."]}, "run_times": ["structure search with the learned potential PET-MAD and D3 (360 atoms): 1,022 s on 16 vCPUs (AMD EPYC).", "r²SCAN+rVV10 potentials and edges of a bulk crystal in our DFT code, 2 runs (2 to 36 atoms): 4 to 29 s each on 16 vCPUs (AMD EPYC, Intel Xeon).", "HSE06 band edges of a bulk crystal in our DFT code (36 atoms): 14 s on 60 vCPUs (AMD EPYC).", "HSE06 band edges of a bulk crystal in our DFT code (2 atoms): 9 s on 16 vCPUs (AMD EPYC).", "r²SCAN+rVV10 relaxation of a slab in our DFT code, 5 runs (144 to 360 atoms): 65 to 1,695 s each on 16 vCPUs (AMD EPYC, Intel Xeon).", "r²SCAN+rVV10 single point of a slab in our DFT code, 5 runs (144 to 360 atoms): 23 to 677 s each on 16 vCPUs (AMD EPYC, Intel Xeon)."]}